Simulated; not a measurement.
{"property": "segregation of a dopant, solute or vacancy to a planar fault", "host": "ZnO", "host_structure": "wurtzite", "fault": "I2 stacking fault on (0 0 0 1)", "guest": "Cd on a site of Zn, neutral", "series": ["Guests on sites of Zn at the I2 stacking fault on (0 0 0 1) in wurtzite ZnO"], "definition": "A segregation energy is that of the cell with the guest at a site, less that with it at the reference, 12.7 Å from the fault's middle. A negative one means that the fault binds the guest. The record is for this charge alone, which needn't be the stable one.", "method": "r²SCAN, with plane waves and PAW, in a fixed periodic cell of 240 sites, in which the faults lie 26 Å apart and the guest 11.2 Å from its images. The learned potential PET-MAD, which knows no charge, relaxed 24 starts, with the guest or its neighbours pushed off each site. r²SCAN relaxed every atom, from each ideal site, shaken and without symmetry. The plane waves faded out smoothly about a cutoff of 540 eV, with Gaussian smearing of 0.01 eV, and energies are taken to zero width. The k-mesh was 2×2×1, shifted off Γ. The DFT code's search for lower electronic states ran on each final structure, and included magnetic ones. HSE06 and PBEsol repeated the main sites as single points on r²SCAN's structures, at 510 and 510 eV. The structures were scaled by 0.999 for PBEsol, which brings the pure host to that functional's own volume. There is no spin–orbit coupling, and no vibration or temperature. Neighbours are listed out to 2.40 Å, or to 1.22 times the nearest one's distance if that is more.", "known_errors": "No segregation energy has been checked against a measurement. Wider or longer cells moved ten guests' energies by 0.003 eV (3%) on average, and at most by 0.019. A search with about three times the starts, and harder shakes, changed one of 32 cases drawn at random by over 0.01 eV: an interstitial H, by 0.08. None of those guests had a lone pair.", "segregation_energy_on_the_site_nearest_the_fault's_middle_eV": {"r2SCAN": -0.022, "HSE06": -0.032, "PBEsol": -0.017}, "agreement": "The methods agree on the sign. They span 0.015, or 63% of their mean size.", "sites": [{"height_ang": 0.32, "segregation_energy_eV": {"r2SCAN": -0.022, "HSE06": -0.032, "PBEsol": -0.017}, "r2SCAN": {"without_the_guest": {"stacking": "cubic", "neighbours_ang": "3 O at 1.972, 1 O at 1.982", "bader_charge_e": 1.28}, "neighbours_ang": "3 O at 2.161, 1 O at 2.180", "move_off_the_site_ang": 0.01, "bader_charge_e": 1.2, "gap_on_a_mesh_that_misses_the_band_edges_eV": 1.78}}, {"height_ang": -2.3, "segregation_energy_eV": {"r2SCAN": -0.017, "HSE06": -0.022, "PBEsol": -0.013}, "r2SCAN": {"without_the_guest": {"stacking": "cubic", "neighbours_ang": "3 O at 1.972, 1 O at 1.982", "bader_charge_e": 1.29}, "neighbours_ang": "3 O at 2.162, 1 O at 2.178", "move_off_the_site_ang": 0.01, "bader_charge_e": 1.21, "gap_on_a_mesh_that_misses_the_band_edges_eV": 1.78}}, {"height_ang": 2.93, "segregation_energy_eV": {"r2SCAN": -0.003}, "r2SCAN": {"without_the_guest": {"stacking": "hexagonal", "neighbours_ang": "3 O at 1.972, 1 O at 1.977", "bader_charge_e": 1.28}, "neighbours_ang": "3 O at 2.160, 1 O at 2.176", "move_off_the_site_ang": 0.01, "bader_charge_e": 1.21, "gap_on_a_mesh_that_misses_the_band_edges_eV": 1.78}}, {"height_ang": -4.91, "segregation_energy_eV": {"r2SCAN": 0.003}, "r2SCAN": {"without_the_guest": {"stacking": "hexagonal", "neighbours_ang": "3 O at 1.971, 1 O at 1.977", "bader_charge_e": 1.29}, "neighbours_ang": "3 O at 2.161, 1 O at 2.174", "move_off_the_site_ang": 0.01, "bader_charge_e": 1.22, "gap_on_a_mesh_that_misses_the_band_edges_eV": 1.79}}, {"height_ang": 10.75, "segregation_energy_eV": {"r2SCAN": 0.0}, "r2SCAN": {"without_the_guest": {"stacking": "hexagonal", "neighbours_ang": "3 O at 1.971, 1 O at 1.977", "bader_charge_e": 1.29}, "neighbours_ang": "3 O at 2.160, 1 O at 2.176", "move_off_the_site_ang": 0.01, "bader_charge_e": 1.22, "gap_on_a_mesh_that_misses_the_band_edges_eV": 1.83}}, {"height_ang": -12.73, "role": "the reference", "stands_at_eV": 0.0, "r2SCAN": {"without_the_guest": {"stacking": "hexagonal", "neighbours_ang": "3 O at 1.971, 1 O at 1.977", "bader_charge_e": 1.29}, "neighbours_ang": "3 O at 2.161, 1 O at 2.176", "move_off_the_site_ang": 0.01, "bader_charge_e": 1.22, "gap_on_a_mesh_that_misses_the_band_edges_eV": 1.84}}], "change_in_the_fault's_energy_for_each_percent_of_those_sites_mJ_per_m2": {"about": "It's an estimate for dilute guests spread at random, with no segregation. One part sums the energies on the 4 atomic planes of Zn nearest the fault, and is uncertain by about 0.4, from the reference alone. The other is from the fault's own stress, as each per cent changes the lattice by +0.106%, taken as alike along all axes.", "r2SCAN": 0.6, "its_parts": {"from_the_sites": -0.7, "from_the_lattice": 1.3}}, "relaxation_volume_at_the_reference_from_the_cell's_pressure_r2SCAN_ang3": 7.5, "clean_fault_r2SCAN": {"energy_mJ_per_m2": 68.4, "expansion_along_the_normal_ang": 0.025, "volume_for_each_site_ang3": 11.82}, "perfect_crystal_r2SCAN": {"space_group": "P6_3mc (186)", "unstrained_cell_to_which_the_indices_refer": {"a_ang": 3.236, "b_ang": 3.236, "c_ang": 5.212, "alpha": 90.0, "beta": 90.0, "gamma": 120.0}, "bulk_modulus_at_fixed_shape_and_sites_GPa": 150, "unstrained_gap_eV": 1.26}, "structures_r2SCAN": {"about": "The atoms are those nearest the guest, in Å from it, with z along the fault's normal.", "cell_ang": [[9.707, -5.604, 0.0], [0.0, 11.208, 0.0], [-1.618, -0.934, 26.083]], "at_a_height_of_0.32_ang": ["Cd 0.000 0.000 0.000", "O -1.772 -1.024 -0.693", "O 0.001 2.047 -0.693", "O 1.773 -1.023 -0.693", "O 0.001 0.000 2.180", "Zn -1.647 -0.951 -2.658", "Zn 0.001 1.903 -2.658", "Zn 1.649 -0.951 -2.657", "Zn -1.644 0.950 2.665", "Zn 0.001 -1.901 2.665", "Zn 1.647 0.950 2.665", "Zn -1.641 2.847 0.006", "Zn 1.643 2.847 0.006", "Zn 3.287 -0.002 0.006", "Zn -1.644 -2.846 0.006", "Zn 1.645 -2.846 0.006", "Zn -3.287 -0.002 0.006"], "at_the_reference": ["Cd 0.000 0.000 0.000", "O -1.774 -1.024 -0.687", "O 1.774 -1.024 -0.687", "O 0.000 2.048 -0.687", "O 0.000 0.000 2.176", "O 0.000 0.000 -3.201", "Zn -1.647 -0.951 -2.646", "Zn 1.647 -0.951 -2.645", "Zn 0.000 1.902 -2.645", "Zn -1.645 -0.950 2.663", "Zn 1.645 -0.950 2.663", "Zn 0.000 1.900 2.663", "Zn 1.640 2.848 0.011", "Zn 3.286 -0.004 0.011", "Zn -1.646 -2.844 0.011", "Zn 1.646 -2.844 0.011", "Zn -3.286 -0.004 0.011", "Zn -1.640 2.848 0.011"]}, "run_times": ["r²SCAN relaxation of the perfect crystal, in the DFT code (4 atoms): 13 s on 8 vCPUs (AMD EPYC).", "r²SCAN relaxation of a fault, with single points of it and of the perfect crystal, in the DFT code (20 atoms): 61 s on 16 vCPUs (AMD EPYC).", "a search of a guest's sites and forms on the learned potential PET-MAD (240 atoms): 156 s on 16 vCPUs (AMD EPYC).", "r²SCAN runs of the wide cell without a guest, in the DFT code, 2 runs (240 atoms): 36 to 207 s each on 16 vCPUs (AMD EPYC).", "r²SCAN relaxation and single point of a guest at one site, in the DFT code, 6 runs (240 atoms): 449 to 1,567 s each on 16 vCPUs (Intel Xeon).", "HSE06 single points on r²SCAN's structures, in the DFT code (240 atoms): 85 s on one H100.", "PBEsol search for the perfect crystal's volume, in the DFT code (4 atoms): 4 s on 8 vCPUs (AMD EPYC).", "PBEsol single points on r²SCAN's structures, in the DFT code, 3 runs (240 atoms): 227 to 441 s each on 16 vCPUs (AMD EPYC, Intel Xeon)."]}